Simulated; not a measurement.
{"film": "amorphous In–Al–Zn oxide (In:Al:Zn = 3:1:2)", "defect": "one H in an oxygen vacancy", "series": "Single H atoms in oxygen vacancies in amorphous In–Al–Zn oxide (In:Al:Zn = 3:1:2), from site to site", "method": "Plane-wave PAW DFT in our DFT code, at the one k-point (¼, ¼, ¼) and at the film's own fixed lattice. r²SCAN found the structures, with the middle of a smooth cutoff at 330 eV in the searches and then at 540 eV. HSE06, DD-PBE0 and HISS are single points at those structures, at 510 eV. DD-PBE0 has 1/ε∞ = 0.274 of exact exchange, by the film's calculated ε∞, and HISS is a double range-separated hybrid. An even number of electrons was relaxed without spin, and then tested for a lower magnetic state in r²SCAN, but in the hybrids only at saddles with a narrow gap. \"HSE06, relaxed\" is no single point, but has each structure converged again in HSE06. At each charge DFT relaxed starting structures about the site, and for a full shell that stayed there a learned potential proposed more. The lowest form at the site was taken, which needn't be the lowest in the cell. Where hops were searched, it then settled, step by step, into any lower minimum that it reaches with its electrons kept, either over less than 0.2 eV or, if that minimum is no hop away, by a way no higher than its lowest hop. Values are for the settled form unless they say otherwise. Only forms with the H on metal were searched, and a hydroxyl beside trapped electrons may lie lower, as one did by 1.1 eV in r²SCAN in a cell of amorphous SnO₂. Further electrons count as the defect's if a metal within 4.2 Å of the H has a good share of them, so their trap may be a new bond beside it. Some starts at −1 moved metals, an O or the H by 1 to 3 Å to make room for one, and how fast such a form arises is unknown. The learned potential followed up only the first round of those starts, and only where that gave a new or lower form. A hop moves an O or H by over 1.5 Å to another site, or changes what an H is bonded to. It keeps any trapped electrons at every minimum and saddle on its way, and in r²SCAN has a barrier back of at least 0.15 eV. Its barrier is r²SCAN's highest saddle over the start, with no zero-point energy or correction for images. Where it has several, those within 0.1 eV of that one were tested too, and some lower ones, as where its prefactor is large. Its rate adds the waiting time over any of them that lengthens the wait by a quarter or more in some method. An untested one may still be the slowest. A rate is along that one way, and counts no time in any minimum but the start. A hop's end may fall further. A single hop may be undone, so these aren't the activation energies of diffusion. Climbing-image nudged elastic bands (NEBs) ran towards the likeliest neighbouring minima. A saddle was sought at each hump, and any that converged was relaxed down both sides, until saddles, or NEBs with no hump, joined the two ends, or a few rounds had run. The lowest hops found are given, with each sort of end in turn. Rates are from harmonic transition-state theory with quantum modes and no thermal expansion, times Skodje and Truhlar's tunnelling factor for a parabolic barrier. A prefactor is one saddle's rate divided by exp(−barrier/kT), so it includes the zero-point energy, which the barrier leaves out. Every method's rate has r²SCAN's prefactor, in which any other mode within 15 cm⁻¹ of zero counts as 15. The modes are the whole cell's, at the lower cutoff. Structures and charges are r²SCAN's. A metal counts as bonded to O and to H within 2.65 and 2.45 Å for In, 2.35 and 2.2 Å for Al and 2.5 and 2.25 Å for Zn. A bond to O is broken or made if it passes that by 0.15 Å on both sides. Coordinates are in Å from the O, the vacant site, the H or the middle of two H.", "film's_making": "The film is modelled by 6 cubic and periodic cells of 154 atoms, with no surface and no hydrogen of their own. They're fully oxidised (In at +3, Al at +3, Zn at +2), so no cation dopes them, and they have no carriers. A learned potential cooled each from a melt, at 30 K/ps from 1,900 to 700 K, at no pressure. Its cations began mixed at random, and cells so small can't show whether they would separate. r²SCAN relaxed the cells to zero pressure, though a cube keeps a shear stress, mostly of 1 to 2 GPa, and aged them: it put a vacancy (neutral, and +2) or a proton at each O, or a hydride beside each metal atom, relaxed, undid that and relaxed again, and kept forms that were over 0.04 eV lower with no O–O or metal–metal bond. A wider search can still find lower ones. A sputtered or ALD film isn't made so, and its structure may differ.", "known_errors": "A random sample of defects was repeated, across some tens of amorphous oxides of In or Sn with various other cations. At the same structures, 55 r²SCAN barriers differed in VASP by 0.04 eV (root mean square; 5% of their mean). Against the RPA at the same structures, 227 barriers differed by 14% of their mean in r²SCAN, 8% in HSE06, 7% in DD-PBE0 and 18% in HISS (root mean squares). On average r²SCAN's were 7% lower, and HISS's 7% higher. The following tests are of the same methods in amorphous In–Ga–Zn oxides, and not in this film. At 34 sites r²SCAN's search was repeated with twice the effort and another seed. Of their 50 lowest barriers, 37 stayed within 0.05 eV. The rest moved by a median of 24%, and three several-fold, mostly as the defect began in another form. At the full cutoff and with opposite finite differences, 12 hops' r²SCAN prefactors moved by 0.08 of a decade (root mean square; 20%), but the harmonic approximation itself wasn't tested. Converged again in cells eight times as large, in r²SCAN at the lower cutoff, 61 barriers moved by 0.10 eV (root mean square; 12% of their mean), and most where the defect rearranges the film widely. Nine more had saddles whose filled level lay over r²SCAN's conduction edge or within 0.3 eV of it, and at least four of those ionised. Even with their electrons kept at the defect, the nine fell by 25% on average (17% in HSE06 at those structures), and two by over 75%.", "lab_check": "Nothing that this method gives for defects in this film has been checked against measurements. Against six measured amorphous oxides with Sn or Mg, HSE06's gaps were on average 31% too narrow, and HISS's and DD-PBE0's 12 and 15% off (root mean squares). What follows is of the same method in oxides of In, Ga and Zn alone. We found no measured barrier or rate that is known to be this defect's, so these values are unchecked. Models of films' anneals and transistors' drift that were built on like calculations have missed their tests against measurements.", "cell": {"atoms": "In33 Al11 Zn22 O88", "side_Å": 12.54, "film's_density_g/cm³": 5.88}, "site": "cell 2, site 83 (In2Zn), an O that was chosen at random, apart from its cell's others", "charges": [{"charge": "+1", "start": {"vacant_O_site_in_the_perfect_film": {"its_metals_(and_how_many_O_each_has)": "Zn at 1.91 Å (4 O), In at 2.04 Å (5 O), In at 2.09 Å (6 O)", "Bader_charge_e": -1.26, "electron's_potential_energy_over_the_mean_at_O_eV": 0.24}, "hydrogen_is": "H on metal", "hydrogen": [{"nearest_O_Å": 2.68, "its_metals": "In at 1.87 Å (4 O), Zn at 1.89 Å (4 O)", "Bader_charge_e": -0.45}]}, "search": "36 relaxations at neighbouring places, 21 NEBs and 25 saddles", "hops": [{"hop": "from H on metal to a hydroxyl", "saddles_on_the_way": 1, "H_moves_Å": [2.22], "film's_change": {"furthest_move": "O by 0.71 Å", "move_over_0.5_Å": "2 O and 1 Zn", "bonds_broken": "2 Zn–O", "bonds_made": "1 In–O and 1 Zn–O"}, "saddle": {"its_unstable_mode_moves_most": "H", "hydrogen": [{"nearest_O_Å": 1.549, "its_metals": "In at 1.88 Å (4 O)", "Bader_charge_e": -0.09}], "atoms_within_3.5_Å_of_the_moving_H_xyz": "H 0.00 0.00 0.00; O 0.23 1.40 -0.62; In 0.11 -1.87 -0.17; Zn 0.70 1.22 1.89; Zn -1.49 2.27 -0.11; O 2.16 -1.77 -1.00; In -2.27 -0.77 1.80; O 2.58 1.15 1.19; O -2.88 0.97 0.59; O -1.18 0.66 2.83; In -0.08 1.44 -2.83; In 2.27 2.20 -0.68; O -1.93 -2.57 0.50; O -0.43 2.93 1.58; In 3.27 -0.76 0.42", "imaginary_wavenumber_cm⁻¹": 956}, "end": {"hydrogen_is": "a hydroxyl", "hydrogen": [{"nearest_O_Å": 0.982, "next_O_Å": 1.9, "between_those_O_Å": 2.83, "nearest_O's_metals": "Zn at 2.11 Å (5 O), In at 2.22 Å (6 O), In at 2.33 Å (6 O)", "Bader_charge_e": 0.59}], "trapped_electrons": {"of_the_highest_filled_level": "In with 4 O has 21% (and gains 0.70 e), In with 5 O has 12% (and gains 0.38 e)", "closest_of_those_metals": "In–In at 2.87 Å, against 3.33 in the perfect film"}}, "end_over_the_start_eV": {"r²SCAN": -0.41, "HSE06": -0.48, "DD-PBE0": -0.46, "HISS": -0.36, "HSE06, relaxed": -0.48}, "barrier_eV": {"r²SCAN": 0.62, "HSE06": 0.65, "DD-PBE0": 0.68, "HISS": 0.81, "HSE06, relaxed": 0.66}, "barrier's_range_across_methods": {"eV": 0.19, "percent_of_their_mean": 28}, "zero-point_change_eV": -0.05, "rates": {"100 °C": {"prefactor_THz": 10.0, "log10_of_the_rate_per_second": {"r²SCAN": 4.6, "HSE06": 4.2, "DD-PBE0": 3.8, "HISS": 2.0, "HSE06, relaxed": 4.1}, "range_in_decades": 2.6, "H's_rate_over_D's": 2.4}, "250 °C": {"prefactor_THz": 5.4, "log10_of_the_rate_per_second": {"r²SCAN": 6.7, "HSE06": 6.4, "DD-PBE0": 6.2, "HISS": 4.9, "HSE06, relaxed": 6.4}, "range_in_decades": 1.8, "H's_rate_over_D's": 1.8}, "400 °C": {"prefactor_THz": 4.2, "log10_of_the_rate_per_second": {"r²SCAN": 8.0, "HSE06": 7.7, "DD-PBE0": 7.5, "HISS": 6.5, "HSE06, relaxed": 7.7}, "range_in_decades": 1.4, "H's_rate_over_D's": 1.6}}}, {"hop": "from H on metal to a hydroxyl", "saddles_on_the_way": 1, "H_moves_Å": [2.18], "film's_change": {"furthest_move": "O by 1.05 Å", "move_over_0.5_Å": "2 O and 2 Zn", "bonds_broken": "2 Zn–O", "bonds_made": "2 Zn–O"}, "saddle": {"its_unstable_mode_moves_most": "H", "hydrogen": [{"nearest_O_Å": 1.527, "its_metals": "In at 1.91 Å (4 O), In at 2.28 Å (5 O)", "Bader_charge_e": -0.04}], "atoms_within_3.5_Å_of_the_moving_H_xyz": "H 0.00 0.00 0.00; O -1.33 0.75 0.06; In 0.96 -1.62 -0.33; In -1.32 -0.66 1.73; O 1.16 1.93 -0.98; Zn -0.50 2.56 -0.25; O -1.09 -2.47 0.40; Zn 1.56 1.41 1.84; O -0.36 0.88 2.74; Zn -2.20 0.89 -1.70; O 0.48 3.13 1.46", "imaginary_wavenumber_cm⁻¹": 1041}, "end": {"hydrogen_is": "a hydroxyl", "hydrogen": [{"nearest_O_Å": 0.976, "next_O_Å": 2.08, "between_those_O_Å": 2.79, "nearest_O's_metals": "Zn at 2.11 Å (5 O), Zn at 2.19 Å (4 O), In at 2.38 Å (5 O)", "Bader_charge_e": 0.54}], "trapped_electrons": {"of_the_highest_filled_level": "In with 4 O has 24% (and gains 0.80 e), In with 5 O has 7% (and gains 0.21 e), Zn with 4 O has 5% (and gains 0.08 e)", "closest_of_those_metals": "In–In at 2.98 Å, against 3.33 in the perfect film"}}, "end_over_the_start_eV": {"r²SCAN": 0.18, "HSE06": 0.08, "DD-PBE0": 0.1, "HISS": 0.23, "HSE06, relaxed": 0.08}, "barrier_eV": {"r²SCAN": 1.32, "HSE06": 1.34, "DD-PBE0": 1.37, "HISS": 1.49, "HSE06, relaxed": 1.35}, "barrier's_range_across_methods": {"eV": 0.18, "percent_of_their_mean": 13}, "zero-point_change_eV": -0.03, "rates": {"100 °C": {"prefactor_THz": 21.0, "log10_of_the_rate_per_second": {"r²SCAN": -4.4, "HSE06": -4.8, "DD-PBE0": -5.1, "HISS": -6.8, "HSE06, relaxed": -4.8}, "range_in_decades": 2.4, "H's_rate_over_D's": 2.4}, "250 °C": {"prefactor_THz": 12.0, "log10_of_the_rate_per_second": {"r²SCAN": 0.4, "HSE06": 0.2, "DD-PBE0": -0.1, "HISS": -1.3, "HSE06, relaxed": 0.1}, "range_in_decades": 1.7, "H's_rate_over_D's": 1.8}, "400 °C": {"prefactor_THz": 9.8, "log10_of_the_rate_per_second": {"r²SCAN": 3.1, "HSE06": 3.0, "DD-PBE0": 2.8, "HISS": 1.8, "HSE06, relaxed": 2.9}, "range_in_decades": 1.3, "H's_rate_over_D's": 1.6}}}, {"hop": "from H on metal to a hydroxyl", "saddles_on_the_way": 1, "H_moves_Å": [2.59], "film's_change": {"furthest_move": "O by 0.34 Å"}, "saddle": {"its_unstable_mode_moves_most": "H", "hydrogen": [{"nearest_O_Å": 1.521, "its_metals": "In at 2.07 Å (4 O), In at 2.43 Å (5 O)", "Bader_charge_e": -0.03}], "atoms_within_3.5_Å_of_the_moving_H_xyz": "H 0.00 0.00 0.00; O 1.37 -0.53 0.39; In -1.11 -0.57 -1.65; Zn -0.67 2.26 0.04; In 1.97 0.55 -1.31; O -0.62 -1.50 2.09; O -0.50 -2.56 -0.96; In 0.78 -2.57 0.78; O 1.32 2.43 -0.53; O 0.83 -0.51 -2.67; O -0.04 2.28 2.02; O -2.59 1.89 1.17; Zn 2.86 -0.56 1.83", "imaginary_wavenumber_cm⁻¹": 1311}, "end": {"hydrogen_is": "a hydroxyl", "hydrogen": [{"nearest_O_Å": 0.972, "next_O_Å": 2.2, "between_those_O_Å": 2.77, "nearest_O's_metals": "Zn at 2.10 Å (4 O), In at 2.18 Å (5 O), In at 2.24 Å (5 O)", "Bader_charge_e": 0.58}], "trapped_electrons": {"of_the_highest_filled_level": "In with 4 O has 24% (and gains 0.77 e), In with 5 O has 8% (and gains 0.25 e)", "closest_of_those_metals": "In–In at 2.98 Å, against 3.33 in the perfect film"}}, "end_over_the_start_eV": {"r²SCAN": -0.28, "HSE06": -0.3, "DD-PBE0": -0.26, "HISS": -0.04, "HSE06, relaxed": -0.3}, "barrier_eV": {"r²SCAN": 1.37, "HSE06": 1.45, "DD-PBE0": 1.5, "HISS": 1.77, "HSE06, relaxed": 1.45}, "barrier's_range_across_methods": {"eV": 0.4, "percent_of_their_mean": 27}, "zero-point_change_eV": -0.07, "rates": {"100 °C": {"prefactor_THz": 200.0, "log10_of_the_rate_per_second": {"r²SCAN": -4.1, "HSE06": -5.2, "DD-PBE0": -6.0, "HISS": -9.6, "HSE06, relaxed": -5.3}, "range_in_decades": 5.5, "H's_rate_over_D's": 3.7}, "250 °C": {"prefactor_THz": 62.0, "log10_of_the_rate_per_second": {"r²SCAN": 0.6, "HSE06": -0.1, "DD-PBE0": -0.7, "HISS": -3.2, "HSE06, relaxed": -0.2}, "range_in_decades": 3.9, "H's_rate_over_D's": 2.1}, "400 °C": {"prefactor_THz": 41.0, "log10_of_the_rate_per_second": {"r²SCAN": 3.4, "HSE06": 2.8, "DD-PBE0": 2.4, "HISS": 0.4, "HSE06, relaxed": 2.8}, "range_in_decades": 3.0, "H's_rate_over_D's": 1.7}}}]}], "note_on_the_runs": "A run of rough relaxations has up to four, with the time of all and the steps of the longest.", "run_times": ["rough r²SCAN relaxations of a search, in our DFT code, 9 runs (154 atoms): 381 to 796 s each on 4 vCPUs (AMD EPYC, Intel Xeon).", "rough r²SCAN bands, with their saddles and descents, in our DFT code, 21 runs (154 atoms): 535 to 2,947 s each on 4 vCPUs (AMD EPYC, AMD EPYC 9755, Intel Xeon).", "r²SCAN saddle search and single point, in our DFT code, 3 runs (154 atoms): 208 to 354 s each on 8 vCPUs (AMD EPYC, AMD EPYC 9755, Intel Xeon).", "single points in HSE06, DD-PBE0, HISS, with the search for lower states, in our DFT code, 6 runs (154 atoms): 37 to 55 s each on one H100.", "HSE06 saddle search and single point, in our DFT code, 3 runs (154 atoms): 25 to 30 s each on one H100.", "r²SCAN relaxation and single point, in our DFT code, 3 runs (154 atoms): 163 to 308 s each on 8 vCPUs (AMD EPYC, Intel Xeon).", "HSE06 relaxation and single point, in our DFT code, 3 runs (154 atoms): 24 to 31 s each on one H100.", "the whole cell's rough r²SCAN force constants, by finite differences, in our DFT code, 4 runs (154 atoms): 151 to 211 s each on one H100."]}